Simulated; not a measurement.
{"material": "P4₂/mnm TiO₂(110) on Fd-3m Si(111)", "family": "junctions of semiconductors and insulators", "design": {"substrate": "Si", "film": "TiO2", "fit": 1}, "method": "One abrupt interface between two stoichiometric slabs in vacuum, at 0 K, with the film strained to the substrate. Indices are on the axes of each space group's standard setting. Each crystal was relaxed beforehand in r²SCAN+rVV10 in VASP. The learned potential PET-MAD ranked its faces and endings, and with D3 chose the arrangement, and but for magnetic metals and some other magnets set the film's thinning and inner displacements and each slab's far face, which DFT holds as they are. r²SCAN+rVV10 in our DFT code (PAW, 480 eV, dipole correction) relaxed up to 6 Å on each side of the interface, and the same atoms of each slab alone, for up to three pairs of endings. The values are those of the pair with the highest work of separation less the cost of its two cuts, which is the potential's less what the bare slabs gain in DFT. A bare slab of diamond, Si, Ge or SiC is then run again, as a single point, from parallel and opposed spins on its atoms that lack a fourth neighbour. If that lowers it by over 0.02 J/m², the joined cell is run from the same start. A cell that spin lowers by over 0.005 J/m², and leaves with a force of over 0.3 eV/Å, is relaxed again with it, and each cell's lowest state counts. That is done for the first pair of endings, and for any other that trails it by less than the first's bare slabs gain plus 0.15 J/m², and their ranking then counts each joined cell's gain too. Band edges are those of the unstrained bulk crystals in HSE06, plus any spin–orbit shift, lined up by the atoms' potentials in each slab's middle, and followed to the interface along any field there.", "check_against_measurements": {"summary": "The valence offsets were compared with published measurements on 103 pairs, whatever face was measured, and the conduction offsets on 40, many of them derived from measured gaps. They were 0.91 and 0.93 eV off (root mean square). Half of the valence offsets were within 0.38 eV, but 19 missed by over 1 eV, and the worst by 3.9 eV. Sorted afterwards, those with a face that is said to be made neutral by a partly filled plane, or with a warning of a field, did no better than predicting no change, and those with a gap of over 6 eV were about 1.2 eV off. The work and the dipole are unchecked. About a fifth of the library was added after this comparison: most of its magnets, ordered alloys and semimetals, every crystal of over 24 atoms, and those with Pr, Nd or a noble gas.", "properties": {"valence offset": {"bar": "missed, with a mean error in a change of 0.92 eV, against a bar of 0.35 and 1.76 for predicting no change", "least_change_taken_as_resolved": "0.95 eV"}, "conduction offset": {"bar": "missed, with a mean error in a change of 0.70 eV, against a bar of 0.35 and 1.42 for predicting no change", "least_change_taken_as_resolved": "0.95 eV"}}}, "known_limit": "Our DFT code often warns that a k-mesh, which is shifted off Γ, lacks the crystal's symmetry. For 107 bulk crystals with that warning, the HSE06 gaps were within 0.1 eV of VASP's. Its effect on the slabs is untested.", "warnings": ["Nothing tests how far the two crystals would react in time, or whether this interface could be grown. Other faces, endings or oxygen contents can give very different values."], "caution": "Some of these results are doubtful; see the notes after them.", "substrate": {"formula": "Si", "space_group": "Fd-3m", "lattice_lengths_A": [5.431, 5.431, 5.431], "face": "(111)", "cells_in_the_ending": 1, "outer_planes_before_relaxing": "Si, Si at 0.8 Å", "hse06_gap_eV": 1.12, "r2scan_rvv10_gap_without_spin_orbit_coupling_eV": 0.72, "spin_orbit_coupling_included": false, "bare_ionisation_energy_eV": 5.18, "bare_electron_affinity_eV": 4.06}, "film": {"formula": "TiO2", "space_group": "P4_2/mnm", "lattice_lengths_A": [4.587, 4.587, 2.957], "face": "(110)", "cells_in_the_ending": 1, "outer_planes_before_relaxing": "O, Ti₂O₂ at 1.3 Å, O at 2.5 Å", "on_the_relaxed_bare_face": "each element's outermost atom lies at a depth of 0.0 Å for O and 1.1 Å for Ti", "note": "The lattice lengths are the unstrained crystal's, and the bare levels the strained film's.", "hse06_gap_eV": 3.37, "r2scan_rvv10_gap_without_spin_orbit_coupling_eV": 2.21, "spin_orbit_coupling_included": false, "bare_ionisation_energy_eV": 8.06, "bare_electron_affinity_eV": 4.68}, "fit": "4 cells of TiO₂(110) on 6 of Si(111), with [1-10] along [1-21], in 76.6 Å² and 246 atoms; the film is strained by +2.5% and −2.6% in the plane and +0.6% along its normal", "values": {"valence_offset_eV": -2.83, "conduction_offset_eV": -0.57, "work_of_separation_J_per_m2": 1.61, "shortest_distance_across_A": 1.7, "interface_dipole_eV": 0.05, "alignment": "staggered (type II), with the lower conduction edge in TiO₂ and the higher valence edge in Si"}, "standard_errors": {"valence_offset_eV": 0.2, "conduction_offset_eV": 0.2, "interface_dipole_eV": 0.2}, "definitions": {"valence_offset_eV": "The film's valence edge less the substrate's.", "conduction_offset_eV": "The film's conduction edge less the substrate's.", "work_of_separation_J_per_m2": "The energy to part the interface into two relaxed slabs, with the film still strained.", "shortest_distance_across_A": "The shortest distance between an atom of the substrate and one of the film.", "interface_dipole_eV": "How far joining raises the film's levels against the substrate's, from where a common vacuum level puts them.", "standard_errors": "Rough allowances for tied endings, a field in a slab, charge in r²SCAN's bands or a semimetal's gap on the k-mesh. They aren't statistical, and leave out the method's own error."}, "search": ["the learned potential PET-MAD, with D3's dispersion, relaxed 32 placings, and has a work of separation of 1.89 J/m² for this one", "Si ends, before relaxing and in one cell of its face, in Si, Si at 0.8 Å", "TiO₂ ends, before relaxing and in one cell of its face, in O, Ti₂O₂ at 1.3 Å, O at 2.5 Å", "the far face of Si, away from the interface, is capped with hydrogen, which the count of atoms includes"], "other_endings": [], "bonding": "shortest distance across 1.70 Å (O–Si, the film's atom first); contacts within 1.17 times their covalent radii and 0.7 Å of both atoms' shortest: O–Si 3.9 per nm² at 1.70–1.73 Å, Ti–Si 3.9 per nm² at 2.69–2.82 Å", "structure": {"cell_A": [[0.0, 6.652, 0.0], [-11.521, 0.0, 0.0], [0.0, 0.0, 60.48]], "symbols": "Si Si Si Si Si Si Si Si Si Si Si Si Si Si Si Si H Si Si Si Si Si Si Si Si Si Si Si Si Si Si Si Si H Si Si Si Si Si Si Si Si Si Si Si Si Si Si Si Si H Si Si Si Si Si Si Si Si Si Si Si Si Si Si Si Si H Si Si Si Si Si Si Si Si Si Si Si Si Si Si Si Si H Si Si Si Si Si Si Si Si Si Si Si Si Si Si Si Si H O Ti Ti O O O O Ti Ti O O O O Ti Ti O O O O Ti Ti O O O O Ti Ti O O O O Ti Ti O O O O Ti Ti O O O O Ti Ti O O O O Ti Ti O O O O Ti Ti O O O O Ti Ti O O O O Ti Ti O O O O Ti Ti O O O O Ti Ti O O O O Ti Ti O O O O Ti Ti O O O O Ti Ti O O O O Ti Ti O O O O Ti Ti O O O O Ti Ti O O O O Ti Ti O O O O Ti Ti O O O O Ti Ti O O O O Ti Ti O O O", "substrate_atoms": 102, "positions_from_the_learned_potential_A": [[-7.67, 0.0, 9.35], [-5.75, 1.11, 10.11], [-5.75, 1.11, 12.46], [-7.67, 2.22, 13.24], [-7.68, 2.22, 15.58], [-7.68, -0.0, 16.37], [-7.68, -0.0, 18.72], [-5.76, 1.11, 19.5], [-5.76, 1.11, 21.85], [-7.68, 2.22, 22.64], [-7.68, 2.22, 24.99], [-7.68, -0.0, 25.77], [-7.71, 6.65, 28.13], [-5.76, 1.1, 28.83], [-5.73, 1.02, 31.14], [-7.5, 2.23, 32.02], [-7.67, 0.01, 7.86], [-9.59, 3.33, 9.35], [-7.67, 4.44, 10.11], [-7.67, 4.44, 12.46], [-9.59, 5.55, 13.24], [-9.6, 5.54, 15.58], [-9.6, 3.33, 16.37], [-9.6, 3.33, 18.72], [-7.68, 4.43, 19.5], [-7.68, 4.43, 21.85], [-9.6, 5.54, 22.64], [-9.6, 5.54, 24.99], [-9.6, 3.33, 25.77], [-9.61, 3.3, 28.13], [-7.7, 4.42, 28.92], [-7.71, 4.47, 31.27], [-9.61, 5.51, 32.2], [-9.59, 3.33, 7.86], [-3.83, 0.0, 9.35], [-1.91, 1.11, 10.11], [-1.91, 1.11, 12.46], [-3.83, 2.22, 13.24], [-3.84, 2.22, 15.58], [-3.84, -0.0, 16.37], [-3.84, -0.0, 18.72], [-1.92, 1.11, 19.5], [-1.92, 1.11, 21.85], [-3.84, 2.22, 22.64], [-3.84, 2.22, 24.99], [-3.84, -0.0, 25.77], [-3.85, 6.63, 28.09], [-1.93, 1.1, 28.82], [-1.97, 1.03, 31.14], [-3.85, 2.22, 31.93], [-3.83, 0.01, 7.86], [-5.75, 3.33, 9.35], [-3.83, 4.44, 10.11], [-3.83, 4.44, 12.46], [-5.75, 5.55, 13.24], [-5.76, 5.54, 15.58], [-5.76, 3.33, 16.37], [-5.76, 3.33, 18.72], [-3.84, 4.43, 19.5], [-3.84, 4.43, 21.85], [-5.76, 5.54, 22.64], [-5.76, 5.54, 24.99], [-5.76, 3.33, 25.77], [-5.76, 3.34, 28.12], [-3.85, 4.44, 28.96], [-3.86, 4.51, 31.34], [-5.84, 5.56, 32.16], [-5.75, 3.33, 7.86], [-11.51, 0.0, 9.35], [-9.59, 1.11, 10.11], [-9.59, 1.11, 12.46], [-11.51, 2.22, 13.24], [-0.0, 2.22, 15.58], [-11.52, -0.0, 16.37], [-11.52, -0.0, 18.72], [-9.6, 1.11, 19.5], [-9.6, 1.11, 21.85], [0.0, 2.22, 22.64], [0.0, 2.22, 24.99], [-11.52, -0.0, 25.77], [-11.5, 6.65, 28.13], [-9.61, 1.11, 29.03], [-9.61, 1.11, 31.45], [-0.19, 2.23, 32.03], [-11.51, 0.01, 7.86], [-1.91, 3.33, 9.35], [-11.51, 4.44, 10.11], [-11.51, 4.44, 12.46], [-1.91, 5.55, 13.24], [-1.92, 5.54, 15.58], [-1.92, 3.33, 16.37], [-1.92, 3.33, 18.72], [-0.0, 4.43, 19.5], [-0.0, 4.43, 21.85], [-1.92, 5.54, 22.64], [-1.92, 5.54, 24.99], [-1.92, 3.33, 25.77], [-1.93, 3.34, 28.13], [-11.52, 4.42, 28.92], [-11.51, 4.47, 31.27], [-1.87, 5.56, 32.13], [-1.91, 3.33, 7.86], [-3.83, 5.6, 52.62], [-3.84, 2.28, 51.17], [-5.27, 5.61, 51.53], [-5.28, 1.03, 51.49], [-5.28, 3.52, 51.49], [-3.84, 5.6, 50.07], [-3.84, 2.28, 49.35], [-3.82, 5.6, 48.2], [-5.28, 2.28, 48.0], [-5.28, 4.27, 48.09], [-5.28, 0.28, 48.09], [-3.84, 2.28, 46.8], [-3.84, 5.6, 46.09], [-3.84, 2.28, 44.81], [-5.28, 5.6, 44.81], [-5.28, 0.98, 44.81], [-5.28, 3.58, 44.81], [-3.84, 5.6, 43.53], [-3.84, 2.28, 42.82], [-3.84, 5.6, 41.55], [-5.28, 2.28, 41.55], [-5.28, 4.3, 41.55], [-5.28, 0.25, 41.55], [-3.84, 2.28, 40.27], [-3.84, 5.6, 39.56], [-3.84, 2.38, 38.34], [-5.32, 5.72, 38.37], [-5.27, 0.98, 38.27], [-5.28, 3.58, 38.27], [-3.84, 5.6, 37.03], [-3.84, 2.29, 36.19], [-3.84, 5.59, 35.24], [-5.31, 2.31, 34.99], [-5.25, 4.29, 34.95], [-5.24, 0.25, 34.96], [-3.84, 2.23, 33.61], [-6.71, 5.6, 52.62], [-6.72, 2.28, 51.17], [-8.15, 5.61, 51.53], [-8.16, 1.03, 51.49], [-8.16, 3.52, 51.49], [-6.72, 5.6, 50.07], [-6.72, 2.28, 49.35], [-6.7, 5.6, 48.2], [-8.16, 2.28, 48.0], [-8.16, 4.27, 48.09], [-8.16, 0.28, 48.09], [-6.72, 2.28, 46.8], [-6.72, 5.6, 46.09], [-6.72, 2.28, 44.81], [-8.16, 5.6, 44.81], [-8.16, 0.98, 44.81], [-8.16, 3.58, 44.81], [-6.72, 5.6, 43.53], [-6.72, 2.28, 42.82], [-6.72, 5.6, 41.55], [-8.16, 2.28, 41.55], [-8.16, 4.3, 41.55], [-8.16, 0.25, 41.55], [-6.72, 2.28, 40.27], [-6.72, 5.6, 39.56], [-6.72, 2.29, 38.32], [-8.19, 5.5, 38.27], [-8.15, 0.97, 38.27], [-8.15, 3.57, 38.27], [-6.7, 5.61, 36.99], [-6.67, 2.27, 36.25], [-6.71, 5.66, 35.09], [-8.22, 2.4, 35.05], [-8.13, 4.34, 34.95], [-8.15, 0.24, 34.91], [-6.88, 2.28, 33.62], [-9.59, 5.6, 52.62], [-9.6, 2.28, 51.17], [-11.03, 5.61, 51.53], [-11.04, 1.03, 51.49], [-11.04, 3.52, 51.49], [-9.6, 5.6, 50.07], [-9.6, 2.28, 49.35], [-9.58, 5.6, 48.2], [-11.04, 2.28, 48.0], [-11.04, 4.27, 48.09], [-11.04, 0.28, 48.09], [-9.6, 2.28, 46.8], [-9.6, 5.6, 46.09], [-9.6, 2.28, 44.81], [-11.04, 5.6, 44.81], [-11.04, 0.98, 44.81], [-11.04, 3.58, 44.81], [-9.6, 5.6, 43.53], [-9.6, 2.28, 42.82], [-9.6, 5.6, 41.55], [-11.04, 2.28, 41.55], [-11.04, 4.3, 41.55], [-11.04, 0.25, 41.55], [-9.6, 2.28, 40.27], [-9.6, 5.6, 39.56], [-9.61, 2.14, 38.34], [-11.01, 5.49, 38.28], [-11.06, 0.97, 38.27], [-11.05, 3.57, 38.27], [-9.6, 5.58, 36.99], [-9.6, 2.28, 36.35], [-9.61, 5.67, 34.93], [-10.99, 2.34, 35.05], [-11.08, 4.33, 34.96], [-11.06, 0.24, 34.92], [-9.6, 2.36, 33.85], [-0.95, 5.6, 52.62], [-0.96, 2.28, 51.17], [-2.39, 5.61, 51.53], [-2.4, 1.03, 51.49], [-2.4, 3.52, 51.49], [-0.96, 5.6, 50.07], [-0.96, 2.28, 49.35], [-0.94, 5.6, 48.2], [-2.4, 2.28, 48.0], [-2.4, 4.27, 48.09], [-2.4, 0.28, 48.09], [-0.96, 2.28, 46.8], [-0.96, 5.6, 46.09], [-0.96, 2.28, 44.81], [-2.4, 5.6, 44.81], [-2.4, 0.98, 44.81], [-2.4, 3.58, 44.81], [-0.96, 5.6, 43.53], [-0.96, 2.28, 42.82], [-0.96, 5.6, 41.55], [-2.4, 2.28, 41.55], [-2.4, 4.3, 41.55], [-2.4, 0.25, 41.55], [-0.96, 2.28, 40.27], [-0.96, 5.6, 39.56], [-0.97, 2.28, 38.32], [-2.37, 5.71, 38.38], [-2.41, 0.98, 38.27], [-2.4, 3.58, 38.27], [-0.99, 5.61, 37.0], [-1.01, 2.27, 36.25], [-0.98, 5.61, 35.1], [-2.38, 2.27, 35.0], [-2.43, 4.29, 34.95], [-2.43, 0.25, 34.96], [-0.81, 2.27, 33.62]], "relaxed_positions_A": [[-7.67, 0.0, 9.35], [-5.75, 1.11, 10.11], [-5.75, 1.11, 12.46], [-7.67, 2.22, 13.24], [-7.68, 2.22, 15.58], [-7.68, 0.0, 16.37], [-7.68, 0.0, 18.72], [-5.76, 1.11, 19.5], [-5.76, 1.11, 21.85], [-7.68, 2.22, 22.64], [-7.68, 2.22, 24.99], [-7.68, 0.0, 25.77], [-7.71, 6.65, 28.13], [-5.75, 1.1, 28.83], [-5.72, 1.04, 31.15], [-7.5, 2.24, 32.0], [-7.67, 0.01, 7.86], [-9.59, 3.33, 9.35], [-7.67, 4.44, 10.11], [-7.67, 4.44, 12.46], [-9.59, 5.55, 13.24], [-9.6, 5.54, 15.58], [-9.6, 3.33, 16.37], [-9.6, 3.33, 18.72], [-7.68, 4.43, 19.5], [-7.68, 4.43, 21.85], [-9.6, 5.54, 22.64], [-9.6, 5.54, 24.99], [-9.6, 3.33, 25.77], [-9.61, 3.31, 28.13], [-7.7, 4.43, 28.91], [-7.71, 4.46, 31.25], [-9.61, 5.51, 32.18], [-9.59, 3.33, 7.86], [-3.83, 0.0, 9.35], [-1.91, 1.11, 10.11], [-1.91, 1.11, 12.46], [-3.83, 2.22, 13.24], [-3.84, 2.22, 15.58], [-3.84, 0.0, 16.37], [-3.84, 0.0, 18.72], [-1.92, 1.11, 19.5], [-1.92, 1.11, 21.85], [-3.84, 2.22, 22.64], [-3.84, 2.22, 24.99], [-3.84, 0.0, 25.77], [-3.84, 6.63, 28.09], [-1.93, 1.1, 28.83], [-1.96, 1.03, 31.15], [-3.84, 2.23, 31.91], [-3.83, 0.01, 7.86], [-5.75, 3.33, 9.35], [-3.83, 4.44, 10.11], [-3.83, 4.44, 12.46], [-5.75, 5.55, 13.24], [-5.76, 5.54, 15.58], [-5.76, 3.33, 16.37], [-5.76, 3.33, 18.72], [-3.84, 4.43, 19.5], [-3.84, 4.43, 21.85], [-5.76, 5.54, 22.64], [-5.76, 5.54, 24.99], [-5.76, 3.33, 25.77], [-5.75, 3.35, 28.13], [-3.84, 4.45, 28.99], [-3.84, 4.53, 31.38], [-5.87, 5.57, 32.16], [-5.75, 3.33, 7.86], [-11.51, 0.0, 9.35], [-9.59, 1.11, 10.11], [-9.59, 1.11, 12.46], [-11.51, 2.22, 13.24], [0.0, 2.22, 15.58], [-11.52, 0.0, 16.37], [-11.52, 0.0, 18.72], [-9.6, 1.11, 19.5], [-9.6, 1.11, 21.85], [0.0, 2.22, 22.64], [0.0, 2.22, 24.99], [-11.52, 0.0, 25.77], [-11.49, 6.65, 28.14], [-9.6, 1.12, 29.03], [-9.6, 1.13, 31.46], [-0.18, 2.23, 32.0], [-11.51, 0.01, 7.86], [-1.91, 3.33, 9.35], [-11.51, 4.44, 10.11], [-11.51, 4.44, 12.46], [-1.91, 5.55, 13.24], [-1.92, 5.54, 15.58], [-1.92, 3.33, 16.37], [-1.92, 3.33, 18.72], [0.0, 4.43, 19.5], [0.0, 4.43, 21.85], [-1.92, 5.54, 22.64], [-1.92, 5.54, 24.99], [-1.92, 3.33, 25.77], [-1.93, 3.34, 28.14], [-11.51, 4.43, 28.92], [-11.51, 4.46, 31.27], [-1.83, 5.58, 32.19], [-1.91, 3.33, 7.86], [-3.83, 5.58, 52.59], [-3.83, 2.26, 51.13], [-5.26, 5.59, 51.5], [-5.27, 1.02, 51.46], [-5.27, 3.5, 51.46], [-3.84, 5.59, 50.04], [-3.84, 2.26, 49.32], [-3.82, 5.59, 48.16], [-5.27, 2.26, 47.96], [-5.28, 4.26, 48.05], [-5.28, 0.27, 48.06], [-3.84, 2.26, 46.76], [-3.84, 5.59, 46.05], [-3.84, 2.26, 44.78], [-5.28, 5.59, 44.78], [-5.28, 0.96, 44.78], [-5.28, 3.56, 44.78], [-3.84, 5.59, 43.5], [-3.84, 2.26, 42.79], [-3.84, 5.59, 41.51], [-5.28, 2.26, 41.51], [-5.28, 4.29, 41.51], [-5.28, 0.24, 41.51], [-3.84, 2.26, 40.24], [-3.84, 5.59, 39.53], [-3.83, 2.36, 38.28], [-5.33, 5.7, 38.31], [-5.26, 0.97, 38.23], [-5.28, 3.56, 38.24], [-3.84, 5.56, 36.99], [-3.84, 2.28, 36.18], [-3.83, 5.53, 35.22], [-5.29, 2.27, 34.98], [-5.25, 4.28, 34.91], [-5.22, 0.24, 34.94], [-3.84, 2.21, 33.61], [-6.71, 5.58, 52.59], [-6.71, 2.26, 51.13], [-8.14, 5.59, 51.5], [-8.15, 1.02, 51.46], [-8.15, 3.5, 51.46], [-6.72, 5.59, 50.04], [-6.72, 2.26, 49.32], [-6.7, 5.59, 48.16], [-8.15, 2.26, 47.96], [-8.16, 4.26, 48.05], [-8.16, 0.27, 48.06], [-6.72, 2.26, 46.76], [-6.72, 5.59, 46.05], [-6.72, 2.26, 44.78], [-8.16, 5.59, 44.78], [-8.16, 0.96, 44.78], [-8.16, 3.56, 44.78], [-6.72, 5.59, 43.5], [-6.72, 2.26, 42.79], [-6.72, 5.59, 41.51], [-8.16, 2.26, 41.51], [-8.16, 4.29, 41.51], [-8.16, 0.24, 41.51], [-6.72, 2.26, 40.24], [-6.72, 5.59, 39.53], [-6.71, 2.28, 38.26], [-8.16, 5.5, 38.18], [-8.14, 0.96, 38.24], [-8.15, 3.55, 38.23], [-6.69, 5.59, 36.97], [-6.68, 2.26, 36.23], [-6.67, 5.67, 34.8], [-8.2, 2.46, 35.02], [-8.11, 4.35, 34.89], [-8.12, 0.24, 34.82], [-6.86, 2.28, 33.6], [-9.59, 5.58, 52.59], [-9.59, 2.26, 51.13], [-11.02, 5.59, 51.5], [-11.03, 1.02, 51.46], [-11.03, 3.5, 51.46], [-9.6, 5.59, 50.04], [-9.6, 2.26, 49.32], [-9.58, 5.59, 48.16], [-11.04, 2.26, 47.96], [-11.04, 4.26, 48.05], [-11.04, 0.27, 48.06], [-9.6, 2.26, 46.76], [-9.6, 5.59, 46.05], [-9.6, 2.26, 44.78], [-11.04, 5.59, 44.78], [-11.04, 0.96, 44.78], [-11.04, 3.56, 44.78], [-9.6, 5.59, 43.5], [-9.6, 2.26, 42.79], [-9.6, 5.59, 41.51], [-11.04, 2.26, 41.51], [-11.04, 4.29, 41.51], [-11.04, 0.24, 41.51], [-9.6, 2.26, 40.24], [-9.6, 5.59, 39.53], [-9.59, 2.15, 38.3], [-11.01, 5.52, 38.21], [-11.05, 0.96, 38.24], [-11.04, 3.55, 38.24], [-9.6, 5.58, 36.94], [-9.59, 2.27, 36.32], [-9.59, 5.72, 34.86], [-10.97, 2.36, 35.02], [-11.07, 4.33, 34.89], [-11.07, 0.24, 34.84], [-9.59, 2.35, 33.82], [-0.95, 5.58, 52.59], [-0.95, 2.26, 51.13], [-2.38, 5.59, 51.5], [-2.39, 1.02, 51.46], [-2.39, 3.5, 51.46], [-0.96, 5.59, 50.04], [-0.96, 2.26, 49.32], [-0.94, 5.59, 48.16], [-2.39, 2.26, 47.96], [-2.4, 4.26, 48.05], [-2.4, 0.27, 48.06], [-0.96, 2.26, 46.76], [-0.96, 5.59, 46.05], [-0.95, 2.26, 44.78], [-2.4, 5.59, 44.78], [-2.4, 0.96, 44.78], [-2.4, 3.56, 44.78], [-0.96, 5.59, 43.5], [-0.96, 2.26, 42.79], [-0.95, 5.59, 41.51], [-2.4, 2.26, 41.51], [-2.4, 4.29, 41.51], [-2.4, 0.24, 41.51], [-0.96, 2.26, 40.24], [-0.96, 5.59, 39.53], [-0.95, 2.3, 38.26], [-2.34, 5.71, 38.3], [-2.41, 0.97, 38.23], [-2.39, 3.56, 38.24], [-0.97, 5.6, 36.96], [-0.99, 2.26, 36.23], [-0.98, 5.57, 34.88], [-2.36, 2.18, 34.97], [-2.43, 4.28, 34.92], [-2.44, 0.25, 34.95], [-0.82, 2.26, 33.61]], "largest_force_eV_per_A": 0.06}, "spins_of_the_dangling_bonds": ["from a start with opposed spins, and in our DFT code's spheres, the 6 atoms with dangling bonds on Si's joining face keep 0.23 µB, of both signs, when it's bare, and next to none in the joined cell", "spin on the dangling bonds of its joining face lowers Si's bare slab by 0.21 J/m², once it's relaxed again", "starting the dangling bonds with spin lowers the joined cell by next to nothing"], "notes_on_the_results": {"warnings": ["Alone, the slab of Si isn't fully reconstructed, and only its spins keep states out of the depths of its gap. Its bare levels, the dipole and the work may therefore be far from a real surface's, and so may the line-up where the crystals hardly bond.", "The slab of TiO₂ carries a field, by which its levels are put 0.32 eV lower at the interface than in its middle. The values are less sure for that.", "In the slab of TiO₂, the elements' potentials have shifted from the bulk's by amounts that differ by 0.27 eV, and their mean places its edges.", "In r²SCAN's narrower gaps the two crystals' bands overlap, so charge that passes between them may make the offsets too small.", "The dangling bonds' spins were started only in the collinear ways that the method names, on structures that were found without them. r²SCAN often favours magnetism too much, and the real face may have none."]}, "run_times": ["structure search with the learned potential PET-MAD and D3 (246 atoms): 627 s on 16 vCPUs (AMD EPYC).", "r²SCAN+rVV10 potentials and edges of a bulk crystal in our DFT code, 2 runs (2 to 6 atoms): 4 to 5 s each on 16 vCPUs (AMD EPYC, Intel Xeon).", "HSE06 band edges of a bulk crystal in our DFT code, 2 runs (2 to 6 atoms): 6 s each on 16 vCPUs (AMD EPYC, Intel Xeon).", "r²SCAN+rVV10 relaxation of a slab in our DFT code, 3 runs (102 to 246 atoms): 123 to 1,676 s each on 16 vCPUs (AMD EPYC).", "r²SCAN+rVV10 single point of a slab in our DFT code, 3 runs (102 to 246 atoms): 57 to 262 s each on 16 vCPUs (AMD EPYC).", "r²SCAN+rVV10 single point of a slab, from further starts of its spins, in our DFT code, 3 runs (102 atoms): 53 to 163 s each on 16 vCPUs (AMD EPYC, Intel Xeon).", "r²SCAN+rVV10 relaxation of a slab, from further starts of its spins, in our DFT code (102 atoms): 939 s on 16 vCPUs (Intel Xeon).", "r²SCAN+rVV10 single point of a slab, from further starts of its spins, in our DFT code (246 atoms): 420 s on 60 vCPUs (Intel Xeon).", "HSE06 band edges of Si, at listed points and over the zone, in our DFT code (2 atoms): 7 s on 16 vCPUs (AMD EPYC).", "HSE06 band edges of TiO₂, at listed points and over the zone, in our DFT code (6 atoms): 10 s on 16 vCPUs (AMD EPYC)."]}